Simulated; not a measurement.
{"series": "Single impacts of Ar on hydroxylated α-Al₂O₃(0001), with 15.3 bridging OH per nm², along the normal, aimed at point 1 of an evenly scattered sequence", "what_changes": "the impact's energy", "about": "These values are gathered from the members' own records, and the series may have further members that aren't given here. A pair of members is compared in the methods that have both. The methods disagree on it if two put it in opposite orders, each by more than any stated margin, and it's otherwise too close to tell if one is within that margin. Signs are counted likewise. A percentage is null where the mean size is within the margin. Agreement between methods doesn't show that they're right.", "quantities": [{"quantity": "the share of its energy that the projectile takes away, in %", "methods_and_checks": ["Each value is from one trajectory of a neutral atom into a slab at rest, by Born–Oppenheimer dynamics in VASP in the functional that is named. It hasn't been checked against measurements. The periodic cells are small, which can change what leaves and the damage. Such cells were tested against much larger ones with Ar, on a learned potential. Where either cell lost an atom off its top, both lost as many in about 70%. The counts of broken bonds differed by 28% of their mean. Bonds are judged by distance."], "members": [{"member": "25 eV", "note": "In r²SCAN: The Ar is reflected, and keeps 4.54 eV (18.1% of its energy). Nothing else leaves within 294 fs. No bond is left broken or new. Its own record lists a doubt.", "r²SCAN": 18.1}, {"member": "50 eV", "note": "In r²SCAN: The Ar is reflected, and keeps 3.03 eV (6.1% of its energy). Nothing else leaves within 432 fs. Once relaxed, atoms of the slab that have moved by over 1 Å: 1 Al, 4 O and 8 H (the deepest began 0.9 Å beneath the host's top), of which 2 took a like atom's place (1 with no change of bonds, as when a group turns). The furthest move is 5.51 Å. Bonds between its remaining atoms that are broken: 8 Al–O and 2 O–H. New ones: 2 O–H and 1 Al–O (0.99 to 1.78 Å). Still in the cell, but no longer within a bond's length of the slab: H₂O. Its own record lists a doubt.", "r²SCAN": 6.1}]}, {"quantity": "the projectile's greatest depth beneath the host's highest atom, in Å", "methods_and_checks": ["Each value is from one trajectory of a neutral atom into a slab at rest, by Born–Oppenheimer dynamics in VASP in the functional that is named. It hasn't been checked against measurements."], "members": [{"member": "25 eV", "note": "Its own record lists a doubt.", "r²SCAN": 0.8}, {"member": "50 eV", "note": "Its own record lists a doubt.", "r²SCAN": 1.66}]}, {"quantity": "the greatest kinetic energy of any of the slab's atoms, in eV", "methods_and_checks": ["Each value is from one trajectory of a neutral atom into a slab at rest, by Born–Oppenheimer dynamics in VASP in the functional that is named. It hasn't been checked against measurements."], "members": [{"member": "25 eV", "note": "Its own record lists a doubt.", "r²SCAN": 4.69}, {"member": "50 eV", "note": "Its own record lists a doubt.", "r²SCAN": 9.78}]}, {"quantity": "the potential energy at the step with the greatest force on the projectile, in eV", "methods_and_checks": ["Single points in VASP on structures from one r²SCAN trajectory for each member, counted from the slab at rest and the projectile far away. All the methods share those structures, and what an impact leaves is partly chance, so their agreement doesn't make a jump between members a trend. No such energy has been checked against a measurement."], "members": [{"member": "25 eV", "note": "Its own record lists a doubt.", "r²SCAN": 7.36, "r²SCAN+rVV10": 7.18, "PBEsol": 6.88, "RPBE": 8.02}, {"member": "50 eV", "note": "Its own record lists a doubt.", "r²SCAN": 12.49, "r²SCAN+rVV10": 12.29, "PBEsol": 11.72, "RPBE": 13.12, "HSE06": 12.52}], "agreement": {"margin": 0.2, "all methods": {"on_each_member's_sign": {"agree": 2, "disagree": 0}, "on_each_pair's_order": {"agree": 1, "disagree": 0}}, "r²SCAN+rVV10 against r²SCAN": {"on_each_member's_sign": {"agree": 2, "disagree": 0}, "on_each_pair's_order": {"agree": 1, "disagree": 0}, "mean_difference": -0.19, "mean_absolute_difference_as_percent_of_the_mean_size": 1.9, "mean_absolute_difference_in_changes_between_members_as_percent_of_their_mean_size": 0.4}, "PBEsol against r²SCAN": {"on_each_member's_sign": {"agree": 2, "disagree": 0}, "on_each_pair's_order": {"agree": 1, "disagree": 0}, "mean_difference": -0.625, "mean_absolute_difference_as_percent_of_the_mean_size": 6.3, "mean_absolute_difference_in_changes_between_members_as_percent_of_their_mean_size": 5.7}, "RPBE against r²SCAN": {"on_each_member's_sign": {"agree": 2, "disagree": 0}, "on_each_pair's_order": {"agree": 1, "disagree": 0}, "mean_difference": 0.645, "mean_absolute_difference_as_percent_of_the_mean_size": 6.5, "mean_absolute_difference_in_changes_between_members_as_percent_of_their_mean_size": 0.6}}}]}